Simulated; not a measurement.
{"formula": "VWP2", "space_group": "Pmc2_1", "property": "orbital make-up of the electronic states", "method": {"name": "r²SCAN, with Löwdin's projections of the states", "program": "our DFT code", "known_error": "In our tests on 61 crystals, our DFT code and VASP agreed within 0.05 eV on a centre and 1 point on a share nine times in ten, but another choice of orbitals often changes a share by 10 to 60% of itself, and typically moves a centre by 0.1 eV, or by 0.3 for an early metal's d and 0.7 for a metal's p."}, "notes": ["Our DFT code projects the states on free atoms' orbitals, made orthogonal by Löwdin's method, and our own script averages over energy, so counts and shares are approximate.", "A shell's centre is the mean energy of the middle 80% of its filled states, over all its element's atoms, and its marks are the means around their 10% and 90% points. Its count includes its share of the bonds, so a formally empty shell has one too.", "Energies are from the Fermi level, and states are counted down to −17 eV. A shell may have gaps between its marks, so its centre is a mean and needn't be a level. Weight in a distant band can pull a mark far out, and the centre too.", "Densities of states are of both spins, and are converged to about 5%, except beside narrow peaks and in dips. Those at the Fermi level are averaged over about 0.1 eV, so beside a steep edge they take in its tail.", "The rest of the states lies in shells that aren't named, such as most elements' outer s, or in no orbital, as between the atoms. Most metals' empty p shells aren't projected on, so their neighbours' counts and shares take in part of that weight.", "These states are calculated without spin–orbit coupling, which would split W 5d."], "caution": "The crystal's structure or ground state is in some doubt; see the notes after the results.", "structure": {"cell": {"a": 3.236, "b": 6.169, "c": 5.607}, "sites": [["V", "2a", 0, 0.0616, 0], ["W", "2b", 0.5, 0.4383, 0.0166], ["P", "2a", 0, 0.3099, 0.3202], ["P", "2b", 0.5, 0.1755, 0.6981]], "relaxed_in": "r²SCAN", "starting_structure": "a guess, made by putting other elements into another crystal's structure, and relaxing or resizing it with learned potentials"}, "values": {"filled_shells": {"V 3d": {"electrons_per_atom": 4.0, "centre_eV": -2.37, "lower_mark_eV": -6.1, "upper_mark_eV": -0.5}, "W 5d": {"electrons_per_atom": 5.2, "centre_eV": -3.46, "lower_mark_eV": -8.2, "upper_mark_eV": -0.8}, "P 3p": {"electrons_per_atom": 3.6, "centre_eV": -4.68, "lower_mark_eV": -7.5, "upper_mark_eV": -2.3}}, "states_at_the_fermi_level_per_eV_per_atom": 0.49, "mean_states_per_eV_per_atom_in_ranges_from_the_fermi_level": {"−1.5 to 0 eV": 0.5, "−0.3 to 0 eV": 0.44, "0 to 0.3 eV": 0.53, "0 to 1.5 eV": 0.68}, "shares_at_the_fermi_level_percent": {"V 3d": 51, "W 5d": 33, "P 3p": 9, "the rest": 7}, "states_at_the_fermi_level_per_eV_per_atom_of_its_element": {"V 3d": 1.0, "W 5d": 0.65, "P 3p": 0.086}}, "ground_state": {"method": "r²SCAN", "program": "our DFT code", "energy_above_hull_meV_per_atom": 52, "magnetic_order": "antiferromagnetic", "kind_of_order_is_decided_in_this_method": false}, "notes_on_the_results": {"notes": ["Within 1.5 eV of the Fermi level the density of states, per eV and atom and averaged over about 0.1 eV, is highest (0.95) at +0.85 eV. Within 1.5 eV of the Fermi level it is lowest (0.28) at −0.60 eV.", "The remaining notes are on the crystal's structure and ground state.", "The crystal lies 52 meV per atom above another structure of this formula, one from our own calculations in space group P6_3/mmc.", "The magnetic order is undecided, since the lowest states are too close to rank with confidence. DFT often gives a metal weak moments that the real one lacks, so this one's may not be real."]}, "run_times": {"this_property": ["Our DFT code, r²SCAN single point with density of states (16 atoms, 252 k-points, 1,320-point k-mesh for the density of states, spin-polarised): 70 s on 16 vCPUs (AMD EPYC)."]}}